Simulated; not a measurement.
{"formula": "Fr2MgSe2", "space_group": "Ibam", "property": "orbital make-up of the electronic states", "method": {"name": "r²SCAN+rVV10, with Löwdin's projections of the states", "program": "our DFT code", "known_error": "In our tests on 61 crystals, our DFT code and VASP agreed within 0.05 eV on a centre and 1 point on a share nine times in ten, but another choice of orbitals often changes a share by 10 to 60% of itself, and typically moves a centre by 0.1 eV, or by 0.3 for an early metal's d and 0.7 for a metal's p."}, "notes": ["Our DFT code projects the states on free atoms' orbitals, made orthogonal by Löwdin's method, and our own script averages over energy, so counts and shares are approximate.", "A shell's centre is the mean energy of the middle 80% of its filled states, over all its element's atoms, and its marks are the means around their 10% and 90% points. Its count includes its share of the bonds, so a formally empty shell has one too.", "Energies are from the valence-band top, and states are counted down to −17 eV. A shell may have gaps between its marks, so its centre is a mean and needn't be a level. Weight in a distant band can pull a mark far out, and the centre too.", "The shares of the highest filled and the lowest empty state are means over any states that are degenerate with them. Those within 0.3 eV can differ, since a flatter band nearby can outweigh that state.", "These states are calculated without spin–orbit coupling, which would split Se 4p.", "The remaining notes are on the crystal's structure and ground state.", "Nearly all the compounds of Fr from which the hull is built are copies of like elements' compounds, so a missing competing phase is likelier than usual.", "The gap in r²SCAN+rVV10 is typically 20 to 30% too narrow, by our tests."], "caution": "Some of these results are doubtful; see the notes after them.", "values": {"filled_shells": {"Se 4p": {"electrons_per_atom": 5.4, "centre_eV": -1.04, "lower_mark_eV": -2.4, "upper_mark_eV": -0.3}}, "shares_within_0.3_eV_of_the_valence_band_top_percent": {"Se 4p": 96, "the rest": 4}, "shares_within_0.3_eV_of_the_conduction_band_bottom_percent": {"Se 4p": 4, "the rest": 96}, "shares_of_the_highest_filled_state_percent": {"Se 4p": 97, "the rest": 3}, "shares_of_the_lowest_empty_state_percent": {"the rest": 100}}, "structure": {"cell": {"a": 7.675, "b": 14.605, "c": 6.799}, "sites": [["Fr", "8j", 0.1586, 0.3492, 0], ["Mg", "4a", 0, 0, 0.25], ["Se", "8j", 0.1792, 0.096, 0]], "relaxed_in": "r²SCAN+rVV10", "starting_structure": "a guess, made by putting other elements into another crystal's structure, with its cell estimated from like compounds, by learned potentials and a fit to DFT's volumes"}, "ground_state": {"method": "r²SCAN+rVV10", "program": "our DFT code", "energy_above_hull_meV_per_atom": 0, "magnetic_order": "none"}, "notes_on_the_results": {"notes": ["The rest of the states lies in shells that aren't named, such as most elements' outer s, or in no orbital, as between the atoms. At the conduction-band bottom it is so large that the named shells are a poor description. Most metals' empty p shells aren't projected on, so their neighbours' counts and shares take in part of that weight."]}, "run_times": {"this_property": ["Our DFT code, r²SCAN+rVV10 single point with density of states (10 atoms, 4×4×4 k-mesh, 9×9×9 k-mesh for the density of states): 64 s on 16 vCPUs (Intel Xeon)."]}}